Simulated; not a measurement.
{"property": "how strain changes a point defect's energies", "host": "polar Hf0.5Zr0.5O2 with its cations ordered", "formula": "HfZrO4", "defect": "N on a site of O paired with Si on a site of Hf", "symbol": "N_O–Si_Hf", "method": "Plane-wave PAW DFT, in a supercell of 144 sites with one k-point away from Γ, Gaussian smearing of 0.01 eV and no symmetry, at 0 K and without vibrations, dispersion or spin–orbit coupling. Each charge starts from its own lowest site, structure and spin, which a search of many sites, rebonded shapes and random moves had found in r²SCAN and HSE06, without strain and with an older build. HSE06 relaxed the atoms to 0.005 eV/Å without strain, and to 0.01 at each strain of the series. DD-r²SCAN and r²SCAN each moved the atoms again, without strain. Each method has its own lattice and elastic constants, and its cutoff's middle is 510 eV in HSE06, 570 eV in DD-r²SCAN and 570 eV in r²SCAN. DD-r²SCAN is a dielectric-dependent global hybrid on r²SCAN, whose 20.5% of exact exchange is the inverse of r²SCAN's optical permittivity. Each relaxed cell was searched for lower electronic states, with an open shell's net spin held. A strained one starts from the unstrained structure and magnetic order, so another form may come lower under strain. Dipoles come from the stress less the perfect supercell's, averaged over the defect's own symmetry. Charged formation energies have Kumagai and Oba's correction, with r²SCAN's static permittivity and its slope in the strain. Their dipoles take the band edge's own slope, in place of the program's estimated offset.", "known_error": "Against measurements, and as a share of their mean size, HSE06 missed the volumes of 12 dopants in Si, Ge, GaAs and diamond by 20% on average, the pressure shifts of 16 levels in Si, Ge, GaAs and InP by 19%, and the traceless dipoles of 6 defects in Si and diamond by 26%, with every clear sign right. Most of those levels' shifts are largely the band's own. No other host was checked, and so no oxide or nitride.", "definitions": "Strain and stress are positive in tension. The conventional cell's a lies along x and its b in the plane of x and y, and tensors are listed as xx, yy, zz, yz, xz and xy. The elastic dipole is minus the formation energy's slope in the strain, with the atoms' chemical potentials fixed. The relaxation volume is that energy's slope in the pressure, where 1 Å³ is 6.24 meV/GPa. It's the crystal's change of volume at a fixed number of sites. An atom's listed neighbours are only its nearest, and may leave out bonds that are over about a tenth longer. A charged defect's values depend on where its electrons go, and have the Fermi level tied to the valence band's top unless they name the conduction band. Where a strain splits either edge, dipoles and slopes take its mean, while the series takes the highest valence state and the lowest conduction one. Under biaxial strain the crystal is a film on the named plane with a free face, and under uniaxial stress a bar along the named direction with free sides, both by linear elasticity. The values hold only for the printed form and its copies under the host's symmetry. Any form on an unlike site or along an unlike bond wasn't strained, though it can lie close in energy and have slopes of the other sign.", "notes": ["By the search it can also take the charge +4, +5 and +7, at which it wasn't strained.", "All the methods share a supercell and k-point that needn't have the host's symmetry. Where an unpaired electron has nearly equal orbitals to choose from, that can pick one or turn the dipole."], "host_crystal": {"space_group": "Pc", "a_b_c_Å": {"HSE06": [5.256, 5.046, 5.072], "DD-r²SCAN": [5.242, 5.034, 5.059], "r²SCAN": [5.265, 5.051, 5.078]}, "β_in_HSE06_degrees": 90.2, "volume_per_atom_Å3": {"HSE06": 11.21, "DD-r²SCAN": 11.13, "r²SCAN": 11.25}, "bulk_modulus_GPa": {"HSE06": 215, "DD-r²SCAN": 227, "r²SCAN": 214}, "elastic_constants_in_HSE06_GPa": {"C11": 370, "C12": 141, "C13": 105, "C22": 415, "C23": 132, "C25": 3, "C33": 406, "C35": 3, "C44": 95, "C46": -2, "C55": 88, "C66": 130}, "band_gap_eV": {"HSE06": 5.63, "DD-r²SCAN": 6.36, "r²SCAN": 4.47}, "gap_under_pressure_meV_per_GPa": {"HSE06": 10.9, "DD-r²SCAN": 13.5, "r²SCAN": 13.0}, "dipole_to_add_per_unit_charge_for_the_conduction_band_in_HSE06_eV": [-0.3, 3.6, 4.3, 0.0, 0.6, 0.0]}, "states": [{"charge": 3, "net_spin_μB": 0, "structure_in_HSE06": {"point_group_within_0.1_Å": "1", "in_words": "One N lies between the sites, with 2 O at 1.43 to 1.44 Å and 1 Si at 1.80 Å. One Si has 4 O at 1.69 to 1.80 Å and 1 N at 1.80 Å, and lies 0.80 Å from a site of Hf, which in the perfect crystal has 7 neighbours at a mean 2.15 Å. A site of O, which in the perfect crystal has 3 neighbours at a mean 2.11 Å, is empty, with 1 Hf at 2.31 Å, 1 Zr at 2.31 Å and 1 Si at 2.71 Å from its middle. The host's other largest moves are O by 0.31 Å and O by 0.30 Å.", "nearest_atoms_Å": ["Si 0.12 -1.41 0.19", "N 0.56 0.34 0.32", "O 1.84 0.44 -0.33", "O 0.80 0.49 1.72", "O -1.03 -1.70 1.39", "O 1.20 -1.98 -1.00", "O -1.22 -1.55 -0.97", "O 1.35 -1.99 1.37", "O -1.33 3.15 -1.04", "Hf -2.55 2.13 0.31", "Zr -0.04 2.16 -2.47"]}, "Bader_charges_and_volumes_in_HSE06": "N -0.42 e and 11.4 Å³; Si +3.26 e and 2.9 Å³; the perfect host's Hf +2.78 e and 9.7 Å³; the perfect host's O -1.38 e and 11.9 Å³; the perfect host's Zr +2.74 e and 9.8 Å³", "elastic_dipole_eV": {"HSE06": [1.5, -0.3, -7.2, 2.1, -2.8, -0.5], "DD-r²SCAN": [0.6, -1.2, -8.0, 2.2, -2.7, -0.3], "r²SCAN": [1.3, -0.1, -7.1, 2.1, -2.7, -0.3]}, "relaxation_volume_Å3": {"HSE06": -1.4, "DD-r²SCAN": -2.1, "r²SCAN": -1.5}, "relaxation_volume_with_the_Fermi_level_at_the_conduction_band_Å3": {"HSE06": 3.8, "DD-r²SCAN": 4.4, "r²SCAN": 4.8}, "slopes_of_the_formation_energy": {"meV_per_%_of_biaxial_strain": {"(0 0 1)": {"HSE06": -54, "DD-r²SCAN": -43, "r²SCAN": -55}}, "meV_per_%_of_strain_under_uniaxial_stress": {"[1 0 0]": {"HSE06": -27, "DD-r²SCAN": -23, "r²SCAN": -25}}}}, {"charge": 2, "net_spin_μB": 1, "structure_in_HSE06": {"point_group_within_0.04_Å": "1", "in_words": "One Si has 3 O at 1.64 to 1.65 Å and 1 N at 1.81 Å, and lies 0.65 Å from a site of Hf, which in the perfect crystal has 7 neighbours at a mean 2.15 Å. One N lies between the sites, with 1 O at 1.35 Å and 1 Si at 1.81 Å. A site of O, which in the perfect crystal has 4 neighbours at a mean 2.19 Å, is empty, with 2 Zr at 2.26 to 2.36 Å, 1 Hf at 2.43 Å and 1 Si at 2.77 Å from its middle. The largest moments, in μB, are 0.60 on N and 0.22 on O.", "nearest_atoms_Å": ["Si -0.89 -0.74 0.95", "N 0.39 -0.23 -0.22", "O 1.22 -1.29 -0.26", "O -1.46 -1.96 0.01", "O -0.07 -1.40 2.22", "O -1.84 0.43 1.63", "Zr -1.01 2.02 -2.05", "Zr 1.83 -0.40 -2.11", "Hf 2.17 2.05 0.67"]}, "Bader_charges_and_volumes_in_HSE06": "Si +3.26 e and 3.0 Å³; N -0.70 e and 12.2 Å³", "elastic_dipole_eV": {"HSE06": [10.3, -1.8, 1.3, -3.0, 4.7, 4.1], "DD-r²SCAN": [10.1, -2.3, 0.6, -2.9, 4.5, 4.4], "r²SCAN": [10.1, -1.8, 0.6, -2.8, 4.1, 4.1]}, "relaxation_volume_Å3": {"HSE06": 2.8, "DD-r²SCAN": 2.2, "r²SCAN": 2.5}, "relaxation_volume_with_the_Fermi_level_at_the_conduction_band_Å3": {"HSE06": 6.3, "DD-r²SCAN": 6.5, "r²SCAN": 6.6}, "slopes_of_the_formation_energy": {"meV_per_%_of_biaxial_strain": {"(0 0 1)": {"HSE06": -77, "DD-r²SCAN": -75, "r²SCAN": -80}}, "meV_per_%_of_strain_under_uniaxial_stress": {"[1 0 0]": {"HSE06": -107, "DD-r²SCAN": -108, "r²SCAN": -106}}}}, {"charge": -1, "net_spin_μB": 0, "structure_in_HSE06": {"point_group_within_0.1_Å": "1", "in_words": "One Si lies between the sites, with 3 O at 1.64 to 1.73 Å and 1 N at 1.67 Å. One N has 1 Si at 1.67 Å, 2 Zr at 2.20 to 2.26 Å and 1 Hf at 2.22 Å, and lies 0.15 Å from a site of O, which in the perfect crystal has 4 neighbours at a mean 2.19 Å. A site of Hf, which in the perfect crystal has 7 neighbours at a mean 2.15 Å, is empty, with 1 O at 1.88 Å, 1 N at 2.05 Å, 1 O at 2.08 Å, 3 O at 2.34 to 2.38 Å and 1 O at 2.54 Å from its middle.", "nearest_atoms_Å": ["Si -0.07 -0.71 0.14", "N -0.67 0.80 0.52", "O -0.17 -1.61 -1.23", "O 1.21 -1.14 1.07", "O -1.23 -1.65 1.02", "Zr 0.43 2.22 1.80", "Hf -1.86 2.25 -0.68", "Zr -2.29 0.05 1.90", "O 2.52 -1.26 -1.62", "O 2.08 1.36 0.70", "O 1.97 1.45 -2.03", "O -0.98 1.09 -2.09"]}, "Bader_charges_and_volumes_in_HSE06": "Si +3.24 e and 3.3 Å³; N -2.02 e and 14.0 Å³", "elastic_dipole_eV": {"HSE06": [9.0, 11.7, 12.0, -2.8, -0.1, -1.0], "DD-r²SCAN": [9.6, 12.5, 12.9, -3.0, -0.3, -1.1], "r²SCAN": [9.5, 12.1, 12.4, -2.6, -0.2, -1.1]}, "relaxation_volume_Å3": {"HSE06": 8.0, "DD-r²SCAN": 8.2, "r²SCAN": 8.4}, "relaxation_volume_with_the_Fermi_level_at_the_conduction_band_Å3": {"HSE06": 6.3, "DD-r²SCAN": 6.0, "r²SCAN": 6.3}, "slopes_of_the_formation_energy": {"meV_per_%_of_biaxial_strain": {"(0 0 1)": {"HSE06": -137, "DD-r²SCAN": -143, "r²SCAN": -142}}, "meV_per_%_of_strain_under_uniaxial_stress": {"[1 0 0]": {"HSE06": -37, "DD-r²SCAN": -35, "r²SCAN": -37}}}}], "levels": [{"transition": "(+3/+2)", "notes": ["These charges' lowest forms are different centres, on unlike sites, along unlike axes or with their parts exchanged. So this level and its shifts hold only if the defect can move from one to the other."], "above_the_valence_band_eV": {"HSE06": 2.18, "DD-r²SCAN": 2.35, "r²SCAN": 1.2}, "growth_of_its_distance_from_the_valence_band_meV_per_GPa": {"HSE06": 26, "DD-r²SCAN": 27, "r²SCAN": 25}, "growth_of_its_distance_from_the_conduction_band_meV_per_GPa": {"HSE06": -15, "DD-r²SCAN": -13, "r²SCAN": -12}}, {"transition": "(+2/-1)", "notes": ["These charges' lowest forms are different centres, on unlike sites, along unlike axes or with their parts exchanged. So this level and its shifts hold only if the defect can move from one to the other."], "above_the_valence_band_eV": {"HSE06": 2.21, "DD-r²SCAN": 2.57, "r²SCAN": 1.41}, "growth_of_its_distance_from_the_valence_band_meV_per_GPa": {"HSE06": 11, "DD-r²SCAN": 12, "r²SCAN": 12}, "growth_of_its_distance_from_the_conduction_band_meV_per_GPa": {"HSE06": 0, "DD-r²SCAN": 1, "r²SCAN": 1}}], "agreement_of_the_methods": "Each of the defect's volumes and slopes has 3 methods. Of the 15 that aren't close to zero, they agree on every sign, and their range is a median 7% of the largest size. They agree on the order of the charges' volumes.", "series_in_HSE06": {"hydrostatic_pressure": {"volume_change_%": [-1.5, 0.0, 1.5], "pressure_GPa": [3.38, 0.0, -3.06], "band_gap_eV": [5.668, 5.627, 5.598], "charge_+3": {"change_in_formation_energy_meV": [-39, 0, 10], "the_same_at_the_conduction_band_meV": [85, 0, -76], "mean_distance_from_N_to_its_2_nearest_O_Å": [1.431, 1.433, 1.435], "mean_distance_from_Si_to_its_4_nearest_O_Å": [1.738, 1.744, 1.75]}, "charge_+2": {"change_in_formation_energy_meV": [47, 0, -74], "the_same_at_the_conduction_band_meV": [130, 0, -132], "mean_distance_from_Si_to_its_3_nearest_O_Å": [1.646, 1.647, 1.648], "mean_distance_from_N_to_its_1_nearest_O_Å": [1.345, 1.346, 1.347]}, "charge_-1": {"change_in_formation_energy_meV": [162, 0, -158], "mean_distance_from_Si_to_its_3_nearest_O_Å": [1.669, 1.67, 1.672], "mean_distance_from_N_to_its_1_nearest_Si_Å": [1.667, 1.673, 1.678]}, "(+3/+2)_between_different_centres_above_the_valence_band_eV": [2.263, 2.178, 2.094], "(+2/-1)_between_different_centres_above_the_valence_band_eV": [2.249, 2.21, 2.183], "notes": ["At -1.5%, the two levels of the charge +2 are in reverse order, so these forms give it no stable range there, though another of its centres might."]}, "biaxial_strain_on_(0 0 1)": {"strain_%": [-2.0, -1.0, 0.0, 1.0, 2.0], "stress_GPa": [-10.21, -4.89, 0.0, 4.36, 8.01], "volume_change_per_unit_strain": 1.42, "band_gap_eV": [5.648, 5.638, 5.627, 5.625, 5.643], "rise_of_the_valence_top_beyond_its_mean_slope_meV": [0, -1, 0, -4, -19], "charge_+3": {"change_in_formation_energy_meV": [64, 40, 0, -75, -201], "the_same_at_the_conduction_band_meV": [128, 74, 0, -80, -152], "mean_distance_from_N_to_its_2_nearest_O_Å": [1.43, 1.432, 1.433, 1.435, 1.435], "mean_distance_from_Si_to_its_4_nearest_O_Å": [1.735, 1.74, 1.744, 1.749, 1.754]}, "charge_+2": {"change_in_formation_energy_meV": [83, 59, 0, -106, -262], "the_same_at_the_conduction_band_meV": [126, 82, 0, -109, -229], "mean_distance_from_Si_to_its_3_nearest_O_Å": [1.643, 1.645, 1.647, 1.648, 1.648], "mean_distance_from_N_to_its_1_nearest_O_Å": [1.341, 1.344, 1.346, 1.348, 1.35]}, "charge_-1": {"change_in_formation_energy_meV": [229, 126, 0, -142, -292], "mean_distance_from_Si_to_its_3_nearest_O_Å": [1.666, 1.668, 1.67, 1.672, 1.674], "mean_distance_from_N_to_its_1_nearest_Si_Å": [1.659, 1.666, 1.673, 1.679, 1.685]}, "(+3/+2)_between_different_centres_above_the_valence_band_eV": [2.197, 2.197, 2.178, 2.147, 2.117], "(+2/-1)_between_different_centres_above_the_valence_band_eV": [2.259, 2.233, 2.21, 2.198, 2.2]}, "uniaxial_stress_along_[1 0 0]": {"strain_%": [-1.0, 0.0, 1.0], "stress_GPa": [-3.24, 0.0, 2.98], "volume_change_per_unit_strain": 0.55, "band_gap_eV": [5.607, 5.627, 5.648], "charge_+3": {"change_in_formation_energy_meV": [26, 0, -31], "the_same_at_the_conduction_band_meV": [-33, 0, 33], "mean_distance_from_N_to_its_2_nearest_O_Å": [1.432, 1.433, 1.434], "mean_distance_from_Si_to_its_4_nearest_O_Å": [1.74, 1.744, 1.748]}, "charge_+2": {"change_in_formation_energy_meV": [102, 0, -114], "the_same_at_the_conduction_band_meV": [63, 0, -71], "mean_distance_from_Si_to_its_3_nearest_O_Å": [1.647, 1.647, 1.646], "mean_distance_from_N_to_its_1_nearest_O_Å": [1.345, 1.346, 1.348]}, "charge_-1": {"change_in_formation_energy_meV": [28, 0, -40], "mean_distance_from_Si_to_its_3_nearest_O_Å": [1.669, 1.67, 1.671], "mean_distance_from_N_to_its_1_nearest_Si_Å": [1.672, 1.673, 1.673]}, "(+3/+2)_between_different_centres_above_the_valence_band_eV": [2.254, 2.178, 2.095], "(+2/-1)_between_different_centres_above_the_valence_band_eV": [2.186, 2.21, 2.235], "notes": ["At -1%, the two levels of the charge +2 are in reverse order, so these forms give it no stable range there, though another of its centres might."]}}, "run_times": ["HSE06 relaxation and search for lower states of the perfect supercell, in the DFT code (144 atoms): 38 s on one H100.", "HSE06 relaxation and search for lower states, in the DFT code, 3 runs (144 atoms): 36 to 41 s each on one H100.", "HSE06 relaxations and searches for lower states under strain of the perfect supercell, in the DFT code, 2 runs (144 atoms): 71 to 140 s each on one H200.", "HSE06 relaxations and searches for lower states under strain of the perfect supercell, in the DFT code (144 atoms): 72 s on one H100.", "HSE06 relaxations and searches for lower states under strain, in the DFT code, 3 runs (144 atoms): 233 to 267 s each on one H100.", "DD-r²SCAN relaxation and search for lower states of the perfect supercell, in the DFT code (144 atoms): 51 s on one H100.", "DD-r²SCAN relaxation and search for lower states, in the DFT code, 3 runs (144 atoms): 49 to 68 s each on one H100.", "r²SCAN relaxation and search for lower states of the perfect supercell, in the DFT code (144 atoms): 185 s on 8 vCPUs (AMD EPYC).", "r²SCAN relaxation and search for lower states, in the DFT code, 3 runs (144 atoms): 236 to 1,466 s each on 8 vCPUs (AMD EPYC, Intel Xeon)."]}